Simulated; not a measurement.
{"formula": "Ba2PtCmO6", "space_group": "Fm-3m", "property": "magnetic ground state among collinear orders", "method": {"name": "r²SCAN", "program": "dft", "known_error": "On compounds of Ce, Yb and the actinides in our tests, it told rightly whether a magnet has a net moment or is an antiferromagnet in 29 of 41, and gave moments to 30 of 43 that have no magnetic order."}, "notes": ["The moments are spins alone, and a site's is that within a sphere whose radius is about 0.4 of its atom's shortest bond.", "The values with spin–orbit coupling rest on a further run, with no atom moved and the spins started along c. All the others leave it out.", "The polarisation is averaged over about 0.1 eV.", "Nearly all the compounds of Cm from which the hull is built are copies of like elements' compounds, so a missing competing phase is likelier than usual.", "Without a U, r²SCAN can turn an insulating oxide or halide with moments into a metal.", "r²SCAN can choose the wrong magnetic order in a metal."], "caution": "Some of these results are doubtful; see the notes after them.", "values": {"magnetic_order": "ferromagnetic", "kind_of_order_is_decided_in_this_method": true, "net_moment_μB_per_formula_unit": 6.0, "magnetisation_T": 0.46, "site_moments_μB": {"Pt": -0.15, "Cm": 5.92, "O": -0.05}, "spin_polarisation_at_fermi_level_percent": 100, "whole_band_gap_of_the_insulating_spin_eV": 2.98, "with_spin_orbit": {"sizes_of_spin_moments_μB": {"Cm": 5.67}, "net_spin_moment_μB_per_formula_unit": 5.92}, "without_it_on_the_same_k_points": {"sizes_of_spin_moments_μB": {"Cm": 5.91}, "net_spin_moment_μB_per_formula_unit": 6.0}, "list_of_orders": [{"order": "parallel spins", "energy_meV_per_magnetic_atom": 0}, {"order": "spins opposed in 2/3 of the Cm–Cm pairs at 5.97 Å", "energy_meV_per_magnetic_atom": 17.7}, {"order": "spins opposed in 1/4 of the Cm–Cm pairs at 5.97 Å", "energy_meV_per_magnetic_atom": 71}, {"order": "spins opposed in half of the Cm–Cm pairs at 5.97 Å", "energy_meV_per_magnetic_atom": 123}]}, "structure": {"cell": {"a": 8.442}, "sites": [["Ba", "8c", 0.25, 0.25, 0.25], ["Pt", "4a", 0, 0, 0], ["Cm", "4b", 0.5, 0.5, 0.5], ["O", "24e", 0.2365, 0, 0]], "relaxed_in": "r²SCAN", "starting_structure": "a guess, made by putting other elements into another crystal's structure, with its cell estimated from like compounds, by learned potentials and a fit to DFT's volumes"}, "ground_state": {"method": "r²SCAN", "program": "dft", "energy_above_hull_meV_per_atom": 0}, "notes_on_the_results": {"notes": ["By their coarse meshes of k-points, the list's energies can be several meV off.", "This is the lowest state found from eight collinear starts. The list's distances and energies, per Cm, are from rougher runs with fewer k-points, on the structure relaxed from parallel spins. With the two compared states relaxed and with the full k-points, the best other state lies 4.8 meV per Cm higher.", "It is a half-metal, with its gap in the minority spin."]}}